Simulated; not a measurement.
{"formula": "Sr7Ir4O19", "space_group": "P-1", "property": "altermagnetism and spin splitting", "method": {"name": "r²SCAN", "program": "dft", "known_error": "Its classing of a given order agreed with a second analysis for all 137 antiferromagnets in our tests, so it is as sure as the calculated order and structure."}, "notes": ["The values leave out spin–orbit coupling.", "The remaining notes are on the crystal's structure and ground state.", "With spin–orbit coupling a gap in r²SCAN is usually too narrow, so it needn't be nearer the real one than the gap without.", "The magnetic orders were compared without spin–orbit coupling, which is strong on Ir, and can change which is lowest.", "r²SCAN can choose the wrong magnetic order, or give one to a crystal that really has none."], "caution": "The crystal's structure or ground state is in some doubt; see the notes after the results.", "values": {"is_altermagnet": false, "largest_spin_moment_within_a_sphere_μB": 0.98}, "structure": {"cell": {"a": 5.528, "b": 7.363, "c": 10.489, "alpha": 97.71, "beta": 90.8, "gamma": 111.53}, "sites": [["Sr", "1a", 0, 0, 0], ["Sr", "2i", 0.087, 0.1628, 0.6634], ["Sr", "2i", 0.2887, 0.5845, 0.9095], ["Sr", "2i", 0.3593, 0.7116, 0.5433], ["Ir", "2i", 0.1695, 0.3376, 0.2801], ["Ir", "2i", 0.4698, 0.9328, 0.179], ["O", "1d", 0.5, 0, 0], ["O", "2i", 0.0072, 0.4964, 0.663], ["O", "2i", 0.1179, 0.2138, 0.4369], ["O", "2i", 0.1248, 0.7696, 0.1323], ["O", "2i", 0.1607, 0.8851, 0.7872], ["O", "2i", 0.1849, 0.397, 0.1108], ["O", "2i", 0.3755, 0.1695, 0.2162], ["O", "2i", 0.3975, 0.2619, 0.8739], ["O", "2i", 0.4524, 0.9084, 0.3546], ["O", "2i", 0.4909, 0.5245, 0.3465]], "relaxed_in": "r²SCAN", "starting_structure": "a guess, made by putting other elements into another crystal's structure, and relaxing or resizing it with learned potentials"}, "ground_state": {"method": "r²SCAN", "program": "dft", "energy_above_hull_meV_per_atom": 0, "magnetic_order": "antiferromagnetic"}, "notes_on_the_results": {"notes": ["In the calculated order, spins are opposed in half of the Ir1–Ir2 pairs at 3.95 Å and in all of the Ir2–Ir2 pairs at 4.00 Å. An element's sites are numbered as they come in the structure. The real crystal's pattern can be another.", "It isn't an altermagnet, since a translation takes one spin's atoms to the other's, which makes the two spins' bands the same at every k-point. None of the orders that were searched is one.", "The remaining notes are on the crystal's structure and ground state.", "The crystal's relaxation began in space group C2/m with 30 atoms in the primitive cell, and didn't keep that symmetry.", "The ground state's band edges weren't searched for again with spin–orbit coupling, so its gap with that may be too wide.", "Without a U, the gap in r²SCAN of a compound with moments on an open d shell can be several times too narrow."]}}